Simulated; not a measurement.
{"series": "Interstitials at the 1/2⟨110⟩ 60° dislocation in Au", "what_changes": "the defect", "about": "These values are gathered from the members' own records, and the series may have further members that aren't given here. A pair of members is compared in the methods that have both. The methods disagree on it if two put it in opposite orders, each by more than any stated margin, and it's otherwise too close to tell if one is within that margin. Signs are counted likewise. A percentage is null where the mean size is within the margin. Agreement between methods doesn't show that they're right.", "quantities": [{"quantity": "the binding energy at the best place found, in eV (positive for attraction)", "methods_and_checks": ["Plane-wave PAW DFT, on periodic arrays of dislocations 1 to 4 nm apart. PBEsol relaxed the structures, or RPBE those of Fe, Co and Ni, and the other methods are single points. This kind of calculation narrowly missed its check against measurements. r²SCAN gave 9 of 13 bindings within a factor of 1.5 (median error 18%), while H in Al, N in Fe, O in Ta and Ag in Al were 36 to 70% too weak. Differences between like cases had 13 of 16 signs right, but a median error of 53%, where 50% was allowed. That covers only the hosts Al, Fe, Ni, Cu, Ag, Ta and W."], "members": [{"member": "H", "r²SCAN": 0.13, "RPBE": 0.1}, {"member": "He"}, {"member": "B", "note": "Its record lists doubts."}, {"member": "C", "RPBE": 0.3}, {"member": "N"}, {"member": "O"}, {"member": "F"}, {"member": "S"}, {"member": "Cl"}, {"member": "Au", "note": "Its record lists doubts."}]}]}